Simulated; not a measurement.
{"formula": "NaS3", "space_group": "P2_1/c", "property": "effective masses", "method": {"name": "r²SCAN without spin–orbit coupling or phonons, as the bare bands' conductivity masses, averaged over each edge's carriers at 300 K", "program": "The DFT code and BoltzTraP2 26.3.1", "known_error": "In our tests against HSE06 with spin–orbit coupling, r²SCAN's mean masses were 8% off for the electrons of 12 semiconductors and 13% off for the holes of nine, which were mostly too light."}, "notes": ["A carrier's mass is the harmonic mean over directions.", "The distance to the next band is the least at one k-point, among the states within 0.1 eV of the edge."], "structure": {"cell": {"a": 5.733, "b": 12.084, "c": 5.725, "beta": 100.47}, "sites": [["Na", "4e", 0.0075, 0.1254, 0.2565], ["S", "4e", 0.0472, 0.126, 0.7624], ["S", "4e", 0.408, 0.1238, 0.8626], ["S", "4e", 0.5, 0.1013, 0.2076]], "relaxed_in": "r²SCAN", "starting_structure": "a guess, made by putting other elements into another crystal's structure, and relaxing or resizing it with learned potentials"}, "values": {"electron_mass_mₑ": 0.75, "electron_masses_by_direction_mₑ": {"along b": 0.39, "at 13° from the normal to the ab plane": 0.9, "at 13° from a": 3.2}, "electron_density_of_states_mass_mₑ": 0.94, "effective_density_of_conduction_states_at_300_K_per_cm3": 2.3e+19, "conduction_bottom_at": "Γ", "distance_to_the_next_conduction_band_eV": 0.78, "hole_mass_mₑ": 1.3, "hole_masses_by_direction_mₑ": {"at 17° from [101]": 0.79, "along b": 1.8, "at 17° from [10−1]": 2.5}, "hole_density_of_states_mass_mₑ": 1.3, "effective_density_of_valence_states_at_300_K_per_cm3": 3.8e+19, "valence_top_at": "Γ", "distance_to_the_next_valence_band_eV": 0.08}, "ground_state": {"method": "r²SCAN", "program": "dft", "energy_above_hull_meV_per_atom": 2, "magnetic_order": "none"}, "notes_on_the_results": {"notes": ["The remaining notes are on the crystal's structure and ground state.", "The crystal's relaxation began in space group Pc with 16 atoms in the primitive cell, and ended within 0.03 Å of the higher symmetry of space group P2_1/c.", "At its size, the gap in r²SCAN is typically 20 to 40% too narrow, by our tests, and can be under half the real one."]}, "run_times": {"this_property": ["r²SCAN single point with band energies, 6 runs (16 atoms, 72 k-points): from 13 s (bands at 113 k-points) to 58 s (bands at 320 k-points) on 16 vCPUs, summing to 2.8 min.", "BoltzTraP2, band interpolation and Boltzmann transport (16 atoms, 4 bands, 675 irreducible k-points): 27 s on 4 vCPUs (AMD EPYC).", "Together these used 47 vCPU-minutes."]}}